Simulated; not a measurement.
{"material": "Fd-3m YPt₂(100) on Fm-3m K₂O(111)", "family": "metals on semiconductors and insulators", "design": {"substrate": "K2O", "film": "YPt2", "fit": 1}, "method": "One abrupt interface between two stoichiometric slabs in vacuum, at 0 K, with the film strained to the substrate. Indices are on the axes of each space group's standard setting. Each crystal was relaxed beforehand in r²SCAN+rVV10 in VASP. The learned potential PET-MAD ranked its faces and endings, and with D3 chose the arrangement, and but for magnetic metals and some other magnets set the film's thinning and inner displacements and each slab's far face, which DFT holds as they are. r²SCAN+rVV10 in our DFT code (PAW, 480 eV, dipole correction) relaxed up to 6 Å on each side of the interface, and the same atoms of each slab alone, for up to three pairs of endings. The values are those of the pair with the highest work of separation less the cost of its two cuts, which is the potential's less what the bare slabs gain in DFT. Band edges are those of the unstrained bulk crystals in HSE06, plus any spin–orbit shift from r²SCAN in VASP, lined up by the atoms' potentials in each slab's middle, and followed to the interface along any field there.", "check_against_measurements": {"summary": "The barriers were compared with published measurements on 249 pairs, whatever face was measured and with a pair's two barriers related by its measured gap, and were 0.45 eV off for electrons and 0.53 for holes (root mean square), with the largest misses on wide gaps. Their differences between two substrates under one metal beat predicting none, though for electrons only narrowly without the gaps of over 5 eV, but those between two metals on one substrate didn't: they were 0.44 eV off against 0.38, though 70% of those measured at 0.2 eV or more had the right sign. The works were compared with those of 62 pairs, mostly from liquid drops on ceramics or glass and then raised by 28% (the median by which the solid metals' calculated surface energies exceed their liquids' measured surface tensions), and were 0.76 J/m² too high on average, most of all on nitrides, SiC and diamond, and their differences were worse than predicting none (1.04 against 0.54 J/m²). The dipole is unchecked. Where two metals' barriers were calculated to differ by 0.65 eV or more, the measured difference was typically a third of that, so a ranking of metals is the calculation's, and may not hold in real contacts. The 25 electron barriers that were calculated at 0.6 eV or less, with 1.5 eV or more for holes, were 0.5 eV too low on average. About a fifth of the library was added after this comparison: most of its magnets, ordered alloys and semimetals, every crystal of over 24 atoms, and those with Pr, Nd or a noble gas. Eleven electron barriers with those metals, seven of them Cr's, were then 0.77 eV off, or 0.43 without Cr on BN, which was 2.2 eV too low. Three more were stopped unfinished.", "properties": {"electron barrier": {"bar": "missed, with an error in a change of substrate of 0.63 eV, against a bar of 0.40 and 1.31 for predicting no change", "least_change_taken_as_resolved": "0.65 eV"}, "hole barrier": {"bar": "missed, with an error in a change of substrate of 0.80 eV, against a bar of 0.40 and 1.71 for predicting no change", "least_change_taken_as_resolved": "0.8 eV"}}, "failed": {"a barrier's change between two metals on one substrate": "an error of 0.44 eV, against a bar of 0.40 and 0.38 for predicting no change", "work of separation": "an error in a change of 1.04 J/m², against a bar of 0.45 and 0.54 for predicting no change"}}, "known_limit": "Against measurements of liquid metals on crystals with a gap, this method's works of separation did worse than predicting no change. They are those of ideal, clean faces, and can be many times the measured ones, above all on diamond, SiC and nitrides. Our DFT code often warns that a k-mesh, which is shifted off Γ, lacks the crystal's symmetry. For 107 bulk crystals with that warning, the HSE06 gaps were within 0.1 eV of VASP's. Its effect on the slabs is untested.", "warnings": ["Nothing tests how far the two crystals would react in time, or whether this interface could be grown. Other faces, endings or oxygen contents can give very different values."], "caution": "Some of these results are doubtful; see the notes after them.", "substrate": {"formula": "K2O", "space_group": "Fm-3m", "lattice_lengths_A": [6.331, 6.331, 6.331], "face": "(111)", "cells_in_the_ending": 1, "outer_planes_before_relaxing": "K, O at 0.9 Å, K at 1.8 Å", "on_the_relaxed_bare_face": "each element's outermost atom lies at a depth of 0.0 Å for K and 1.0 Å for O", "hse06_gap_eV": 3.22, "r2scan_rvv10_gap_without_spin_orbit_coupling_eV": 2.21, "spin_orbit_coupling_included": false, "bare_ionisation_energy_eV": 2.76, "bare_electron_affinity_eV": -0.46}, "film": {"formula": "YPt2", "space_group": "Fd-3m", "lattice_lengths_A": [7.633, 7.633, 7.633], "face": "(100)", "cells_in_the_ending": 1, "outer_planes_before_relaxing": "Y, Pt₂ at 1.0 Å, Y at 1.9 Å, Pt₂ at 2.9 Å", "on_the_relaxed_bare_face": "each element's outermost atom lies at a depth of 0.0 Å for Y and 1.0 Å for Pt", "note": "The lattice lengths are the unstrained crystal's, and the bare levels the strained film's.", "bare_work_function_eV": 3.01}, "fit": "3 cells of YPt₂(100) on 5 of K₂O(111), with [001] along [1-21], in 86.8 Å² and 138 atoms; the film is strained by +1.6% and −2.2% in the plane and +0.6% along its normal", "values": {"electron_barrier_eV": 0.46, "hole_barrier_eV": 2.76, "work_of_separation_J_per_m2": 1.56, "shortest_distance_across_A": 2.08, "interface_dipole_eV": 3.01}, "standard_errors": {"electron_barrier_eV": 0.07, "hole_barrier_eV": 0.07, "interface_dipole_eV": 0.07}, "definitions": {"electron_barrier_eV": "The substrate's conduction edge less the Fermi level.", "hole_barrier_eV": "The Fermi level less the substrate's valence edge.", "work_of_separation_J_per_m2": "The energy to part the interface into two relaxed slabs, with the film still strained.", "shortest_distance_across_A": "The shortest distance between an atom of the substrate and one of the film.", "interface_dipole_eV": "How far joining raises the film's levels against the substrate's, from where a common vacuum level puts them.", "standard_errors": "Rough allowances for tied endings, a field in a slab, charge in r²SCAN's bands or a semimetal's gap on the k-mesh. They aren't statistical, and leave out the method's own error."}, "search": ["the learned potential PET-MAD, with D3's dispersion, relaxed 32 placings of 3 pairs of endings, and has a work of separation of 1.72 J/m² for this one", "K₂O ends, before relaxing and in one cell of its face, in K, O at 0.9 Å, K at 1.8 Å", "YPt₂ ends, before relaxing and in one cell of its face, in Y, Pt₂ at 1.0 Å, Y at 1.9 Å, Pt₂ at 2.9 Å"], "other_endings": ["in the same DFT with YPt₂ ending in Pt, Y at 1.0 Å, Pt₂ at 1.9 Å, Y at 2.9 Å (the cut goes through a plane of Pt₂, and leaves it partly filled, with Pt), which ranks 0.08 J/m² behind: electron barrier 0.92 eV, hole barrier 2.29 eV, dipole +3.46 eV and work of separation 1.43 J/m², with a bare work function of 3.93 eV for YPt₂ and Y–O nearest across (its joined cell's furthest atom, of O, moved 2.69 Å; less sure, for a field in a slab, states deep in a bare slab's gap, a rearranged joined cell and the start of a reaction or of mixing)", "in the same DFT with YPt₂ ending in Pt₂, Y at 1.0 Å, Pt₂ at 1.9 Å, Y at 2.9 Å, which ranks 1.02 J/m² behind: electron barrier 2.54 eV, hole barrier 0.68 eV, dipole +2.38 eV and work of separation 0.53 J/m², with a bare work function of 4.47 eV for YPt₂ and Pt–K nearest across (its joined cell's furthest atom, of K, moved 0.37 Å; less sure, for states deep in a bare slab's gap)"], "bonding": "shortest distance across 2.08 Å (Y–O, the film's atom first); contacts within 1.17 times their covalent radii and 0.7 Å of both atoms' shortest: Y–O 3.5 per nm² at 2.08–2.11 Å, Pt–K 10.4 per nm² at 3.10–3.93 Å, Y–K 1.2 per nm² at 3.76 Å", "structure": {"cell_A": [[0.0, 7.754, 0.0], [-11.193, -3.877, 0.0], [0.0, 0.0, 44.8]], "symbols": "K O K K O K K O K K O K K O K K O K K O K K O K K O K K O K K O K K O K K O K K O K K O K K O K K O K K O K K O K K O K K O K K O K K O K K O K K O K Pt Pt Y Pt Pt Y Pt Pt Y Pt Pt Y Pt Pt Y Pt Pt Y Pt Pt Y Pt Pt Y Pt Pt Y Pt Pt Y Pt Pt Y Pt Pt Y Pt Pt Y Pt Pt Y Pt Pt Y Pt Pt Y Pt Pt Y Pt Pt Y Pt Pt Y Pt Pt Y Pt Pt Y", "substrate_atoms": 75, "positions_from_the_learned_potential_A": [[-6.71, 1.28, 6.8], [-8.95, 2.58, 7.84], [-8.95, -0.0, 8.75], [-8.96, 2.58, 10.58], [-8.95, -0.0, 11.49], [-6.72, 1.29, 12.39], [-8.95, -0.0, 14.21], [-6.72, 1.29, 15.13], [-8.95, 2.58, 16.04], [-6.72, 1.29, 17.87], [-8.85, 2.65, 18.76], [-8.98, 0.08, 19.58], [-8.87, 2.78, 21.43], [-8.94, 0.13, 22.16], [-7.05, 0.99, 23.71], [-2.24, 1.28, 6.8], [-4.48, 2.58, 7.84], [-4.47, -0.0, 8.75], [-4.48, 2.58, 10.58], [-4.47, -0.0, 11.49], [-2.24, 1.29, 12.39], [-4.48, 0.0, 14.21], [-2.24, 1.29, 15.13], [-4.48, 2.58, 16.04], [-2.24, 1.29, 17.87], [-4.46, 2.54, 18.85], [-4.44, 0.0, 19.74], [-3.93, 2.15, 22.6], [-4.42, -0.23, 23.5], [-1.22, 0.85, 24.06], [-4.48, 5.16, 6.8], [-6.72, -1.3, 7.84], [-6.71, 3.87, 8.75], [-6.72, -1.3, 10.58], [-6.71, 3.87, 11.49], [-4.48, 5.17, 12.39], [-6.72, 3.88, 14.21], [-4.48, 5.17, 15.13], [-6.72, -1.29, 16.04], [-4.48, 5.17, 17.87], [-6.67, -1.35, 18.96], [-6.57, 3.8, 19.6], [-6.99, -1.33, 21.55], [-7.47, 3.72, 23.79], [-5.11, 4.9, 23.79], [-8.95, -2.59, 6.8], [-11.19, -1.3, 7.84], [-11.19, 3.87, 8.75], [-0.0, 2.58, 10.58], [-11.19, 3.87, 11.49], [-8.95, -2.58, 12.39], [-0.0, 0.0, 14.21], [-8.95, -2.58, 15.13], [0.0, 2.58, 16.04], [-8.95, -2.58, 17.87], [-0.09, 2.66, 18.79], [-0.06, 0.02, 19.64], [-11.18, -1.14, 21.49], [-11.08, -3.8, 22.18], [-9.35, -2.05, 23.75], [-11.19, 1.28, 6.8], [-2.24, 6.46, 7.84], [-2.24, 3.87, 8.75], [-2.24, 6.46, 10.58], [-2.24, 3.87, 11.49], [-0.0, 5.17, 12.39], [-2.24, 3.88, 14.21], [0.0, 5.17, 15.13], [-2.24, 6.46, 16.04], [0.0, 5.17, 17.87], [-2.33, 6.41, 18.94], [-2.33, 3.86, 19.69], [-2.08, 6.31, 21.95], [-1.97, 3.81, 23.19], [-10.37, 1.88, 23.72], [-5.06, -1.13, 38.0], [-6.73, 4.69, 37.98], [-7.76, -0.16, 37.44], [-10.61, -1.17, 36.17], [-8.66, 4.7, 36.17], [-5.9, 5.65, 35.34], [-8.71, -1.1, 34.33], [-6.82, 0.79, 34.31], [-7.77, 3.71, 33.37], [-6.84, -1.14, 32.43], [-8.7, 0.8, 32.43], [-9.64, -2.1, 31.47], [-4.93, -1.1, 30.6], [-6.84, 4.72, 30.58], [-7.9, 0.0, 29.58], [-10.66, -1.29, 28.5], [-8.74, 4.67, 28.73], [-6.07, -1.94, 27.95], [-8.57, -1.28, 26.74], [-7.09, 0.87, 26.83], [-7.67, 3.63, 25.85], [-1.33, 2.75, 38.0], [-3.0, 0.82, 37.98], [-4.03, 3.72, 37.44], [-6.88, 2.71, 36.17], [-4.93, 0.83, 36.17], [-2.17, 1.78, 35.34], [-4.98, 2.77, 34.33], [-3.09, 4.67, 34.31], [-4.04, -0.16, 33.37], [-3.11, 2.74, 32.43], [-4.97, 4.68, 32.43], [-5.91, 1.77, 31.47], [-1.19, 2.77, 30.57], [-3.12, 0.88, 30.53], [-4.06, 3.7, 29.59], [-6.67, 2.88, 28.59], [-5.05, 0.76, 28.64], [-2.14, 1.61, 27.79], [-4.63, 2.54, 26.6], [-3.78, 5.01, 26.81], [-4.25, -0.12, 25.57], [-8.79, 2.75, 38.0], [-10.46, 0.82, 37.98], [-0.3, 7.6, 37.44], [-3.15, 6.59, 36.17], [-1.2, 4.7, 36.17], [-9.63, 1.78, 35.34], [-1.25, 6.65, 34.33], [-10.55, -3.09, 34.31], [-0.31, 3.71, 33.37], [-10.57, 2.74, 32.43], [-1.24, 0.8, 32.43], [-2.18, 5.65, 31.47], [-8.6, 2.72, 30.55], [-10.58, 0.85, 30.34], [-0.19, 7.46, 29.57], [-3.0, 6.68, 28.74], [-1.46, 4.5, 28.46], [-10.02, 1.36, 27.35], [-1.43, 6.55, 26.54], [-10.51, -3.53, 26.78], [-1.87, 4.03, 25.23]], "relaxed_positions_A": [[-6.71, 1.28, 6.8], [-8.95, 2.58, 7.84], [-8.95, -0.0, 8.75], [-8.96, 2.58, 10.58], [-8.95, -0.0, 11.49], [-6.72, 1.29, 12.39], [-8.95, 0.0, 14.21], [-6.72, 1.29, 15.13], [-8.95, 2.58, 16.04], [-6.72, 1.29, 17.87], [-8.83, 2.66, 18.73], [-8.98, 0.08, 19.57], [-8.82, 2.78, 21.46], [-8.89, 0.1, 22.11], [-7.06, 0.95, 23.77], [-2.24, 1.28, 6.8], [-4.48, 2.58, 7.84], [-4.47, -0.0, 8.75], [-4.48, 2.58, 10.58], [-4.47, -0.0, 11.49], [-2.24, 1.29, 12.39], [-4.48, 0.0, 14.21], [-2.24, 1.29, 15.13], [-4.48, 2.58, 16.04], [-2.24, 1.29, 17.87], [-4.45, 2.54, 18.78], [-4.39, 0.03, 19.75], [-3.93, 2.15, 22.75], [-4.46, -0.27, 23.49], [-1.09, 0.91, 24.07], [-4.48, 5.16, 6.8], [-6.72, -1.3, 7.84], [-6.71, 3.87, 8.75], [-6.72, -1.3, 10.58], [-6.71, 3.87, 11.49], [-4.48, 5.17, 12.39], [-6.72, 3.88, 14.21], [-4.48, 5.17, 15.13], [-6.72, -1.29, 16.04], [-4.48, 5.17, 17.87], [-6.64, -1.32, 18.9], [-6.56, 3.81, 19.6], [-6.85, -1.22, 21.52], [-7.53, 3.63, 23.83], [-5.22, 4.88, 23.82], [-8.95, -2.59, 6.8], [-11.19, -1.3, 7.84], [-11.19, 3.87, 8.75], [-0.0, 2.58, 10.58], [-11.19, 3.87, 11.49], [-8.95, -2.58, 12.39], [0.0, 0.0, 14.21], [-8.95, -2.58, 15.13], [0.0, 2.58, 16.04], [-8.95, -2.58, 17.87], [-0.09, 2.66, 18.76], [-0.07, -0.01, 19.64], [-11.17, -1.15, 21.49], [-11.07, -3.84, 22.13], [-9.27, -2.09, 23.69], [-11.19, 1.28, 6.8], [-2.24, 6.46, 7.84], [-2.24, 3.87, 8.75], [-2.24, 6.46, 10.58], [-2.24, 3.87, 11.49], [0.0, 5.17, 12.39], [-2.24, 3.88, 14.21], [0.0, 5.17, 15.13], [-2.24, 6.46, 16.04], [0.0, 5.17, 17.87], [-2.32, 6.41, 18.84], [-2.35, 3.88, 19.75], [-2.12, 6.31, 22.14], [-1.89, 3.78, 23.21], [-10.33, 1.82, 23.72], [-5.08, -1.13, 38.03], [-6.76, 4.7, 38.01], [-7.79, -0.15, 37.47], [-10.63, -1.16, 36.2], [-8.69, 4.71, 36.19], [-5.92, 5.66, 35.37], [-8.73, -1.1, 34.36], [-6.84, 0.8, 34.34], [-7.79, 3.72, 33.4], [-6.86, -1.13, 32.46], [-8.73, 0.81, 32.46], [-9.66, -2.1, 31.5], [-4.98, -1.14, 30.59], [-6.88, 4.69, 30.62], [-7.93, -0.01, 29.61], [-10.67, -1.27, 28.49], [-8.75, 4.67, 28.73], [-6.09, -1.93, 27.94], [-8.62, -1.31, 26.72], [-7.14, 0.84, 26.87], [-7.71, 3.61, 25.91], [-1.35, 2.75, 38.03], [-3.03, 0.82, 38.01], [-4.06, 3.73, 37.47], [-6.9, 2.72, 36.2], [-4.95, 0.83, 36.19], [-2.19, 1.78, 35.37], [-5.0, 2.78, 34.36], [-3.11, 4.67, 34.34], [-4.06, -0.16, 33.4], [-3.13, 2.75, 32.46], [-5.0, 4.69, 32.46], [-5.93, 1.78, 31.5], [-1.24, 2.74, 30.56], [-3.17, 0.85, 30.58], [-4.07, 3.7, 29.6], [-6.67, 2.89, 28.61], [-5.06, 0.74, 28.62], [-2.18, 1.59, 27.8], [-4.68, 2.53, 26.63], [-3.81, 4.98, 26.82], [-4.21, -0.16, 25.59], [-8.81, 2.75, 38.03], [-10.49, 0.82, 38.01], [-0.32, 7.6, 37.47], [-3.17, 6.59, 36.2], [-1.22, 4.71, 36.19], [-9.66, 1.78, 35.37], [-1.27, 6.65, 34.36], [-10.57, -3.08, 34.34], [-0.33, 3.72, 33.4], [-10.59, 2.75, 32.46], [-1.27, 0.81, 32.46], [-2.2, 5.65, 31.5], [-8.64, 2.7, 30.53], [-10.63, 0.84, 30.38], [-0.22, 7.5, 29.64], [-3.0, 6.69, 28.74], [-1.49, 4.47, 28.43], [-10.07, 1.41, 27.45], [-1.46, 6.57, 26.52], [-10.55, -3.52, 26.81], [-1.85, 4.03, 25.27]], "largest_force_eV_per_A": 0.044}, "notes_on_the_results": {"warnings": ["The slab of K₂O carries a field, by which its levels are put 0.48 eV lower at the interface than in its middle. The values are less sure for that.", "Alone, the slab of K₂O has states deep in its gap, as a face that isn't fully reconstructed does. Its bare levels, the dipole and the work may therefore be far from a real surface's, and so may the line-up where the crystals hardly bond.", "The joined cell has rearranged, moving an atom of O in K₂O by 1.6 Å and an atom of Y in YPt₂ by 1.6 Å, and another search could end elsewhere.", "The crystals have begun to react or mix, and the values include that. These atoms have lost at least half of their shortest bonds to their own crystal, and are bonded to the other: 1 K of K₂O (from O to Y).", "Alone, the slab of YPt₂ has rearranged, moving an atom of Y by 1.7 Å, much as in the joined cell. Its bare levels are that slab's, and the work is measured against it."]}, "run_times": ["structure search with the learned potential PET-MAD and D3 (138 atoms): 300 s on 16 vCPUs (AMD EPYC).", "r²SCAN+rVV10 potentials and edges of a bulk crystal in our DFT code (3 atoms): 8 s on 16 vCPUs (AMD EPYC).", "HSE06 band edges of a bulk crystal in our DFT code (3 atoms): 5 s on 16 vCPUs (AMD EPYC).", "r²SCAN+rVV10 relaxation of a slab in our DFT code, 2 runs (138 atoms): 1,811 to 1,909 s each on 16 vCPUs (AMD EPYC).", "r²SCAN+rVV10 single point of a slab in our DFT code, 2 runs (138 atoms): 1,619 to 2,162 s each on 16 vCPUs (AMD EPYC).", "r²SCAN+rVV10 relaxation of a slab in our DFT code, 5 runs (63 to 138 atoms): 43 to 665 s each on 16 vCPUs (AMD EPYC, Intel Xeon).", "r²SCAN+rVV10 single point of a slab in our DFT code, 5 runs (63 to 138 atoms): 90 to 642 s each on 16 vCPUs (AMD EPYC, Intel Xeon)."]}